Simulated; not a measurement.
{"property": "local vibrational modes of a defect", "host": "crystalline InGaZnO₄, with Ga and Zn ordered in rows", "formula": "InGaZnO4", "defect": "N on a site of O paired with a vacancy of In", "symbol": "N_O–v_In", "charge": "+4", "space_group_of_the_host": "P2/m", "series": ["Local modes of N on a site of O paired with another defect, in crystalline InGaZnO₄, with Ga and Zn ordered in rows", "Local modes of N_O–v_In in crystalline InGaZnO₄, with Ga and Zn ordered in rows, by charge", "Local modes of N_O–v_In(+4) across hosts"], "method": "Every value is calculated by DFT, and not measured, in the plane-wave PAW program VASP 6.6.1, and is in the meta-GGA r²SCAN unless it's under another method's name. The cell has 84 sites, on the lattice of r²SCAN in our DFT code, with one mean-value k-point, a cutoff of 500 eV and the PAW files Ga_d_GW, In_d, N_GW_new, O_GW_new and Zn_GW. Its charge has a uniform background, and its forces no correction for that. Each run began with a rough one in PBEsol, from neutral atoms, whose mismatch in charge can set off a BRMIX warning there. The form and spin that it starts from were the lowest at this charge in HSE06, in a search of many sites, shapes and spins in our DFT code, on an earlier build, in which this charge is stable for some Fermi levels. That leaves out states whose carrier spreads into the host's bands. Such a search misses a lower form in about 4% of cases. r²SCAN relaxed that start, and moved the light atom (N#1) by ±0.02 Å along three axes. The other force constants began as the perfect supercell's in r²SCAN, with guessed springs for new bonds. Those that a local mode needs were then calculated, by further moves along it, until at least 95% of it lay along calculated moves. That analysis is by our own code. To compare methods, the screened hybrid HSE06 and the GGAs PBEsol and RPBE were each set to relax the defect in that cell, and to move it there along the highest of those modes, up to three (only the highest of a degenerate set), allowing for a small change in their shape. All keep that one lattice. Each method's own would change its values. There is no dispersion term, spin–orbit coupling, temperature or zero-point expansion of the lattice.", "lab_check": "For modes of heavier atoms, r²SCAN passed a check against 45 measured lines in semiconductors, with none in an oxide. It found no mode for one. Its harmonic values of the rest were 2.0% off on average and 9% at worst, and its changes between defects in one host were 8% off, with the right sign in 269 of the 270 that were over 3%. HSE06 was about 2% off, and PBEsol and RPBE 3 to 4% too low. Over both H and heavier atoms, 45 isotope shifts were 4.6% off. Most of the measured lines were read in abstracts, reviews and tables, and no mode in a gap of the host's bands was among them.", "known_error": "In 95 defects in oxides, nitrides and other crystals with wide gaps, a cell of about twice this size changed local modes by 0.5% on average and 2.6% at most, but for one that relaxed otherwise. A 2×2×2 k-mesh changed those of about 120 defects by 0.2% on average and 3% at most. Harder PAW files at 950 eV changed 115 defects' modes by 0.5% on average and 7% at most. Moving every atom changed three defects' by at most 0.2%. A mode near a band's edge can count as local in one cell and not in another, and one can be missed if it's weakly localised, above all in a gap, or if it lies mostly on a displaced neighbour. Under 1,000 cm⁻¹ HSE06's values, which come from its forces, are now and then rough. ", "definitions": "A local mode here lies outside the perfect crystal's phonon bands (over 1% above their top, or in a gap and 2.5% clear of them), and has at least 30% of its kinetic energy on the light atoms and their neighbours. The defect's other atoms may have modes of their own, which are given apart, and only where they were calculated and lie over 2% above the bands. The point group is that of the atoms within about 3 Å of the defect, to 0.05 Å. Modes that it makes degenerate are given as one, at their mean, since the cell's shape and its k-points can split them, and can lower the point group too. Wavenumbers are harmonic unless they're called anharmonic, and are for each element's commonest isotope. Whether a mode shows in infrared absorption or Raman scattering isn't calculated. A light atom's force constants and own wavenumbers are with every other atom held, along its three principal axes, and aren't lines of a spectrum. Its quartiles are those of the wavenumbers among which its kinetic energy along that axis is shared once all atoms move. Inside the host's bands these are rough, since they rest mostly on the perfect crystal's force constants, and are no sharp lines. A small v is a vacancy.", "notes": ["In the search this charge was not stable in r²SCAN, so it may not occur in equilibrium.", "In the search r²SCAN preferred a somewhat different structure, so in r²SCAN this one may be metastable.", "The defect's name may not fit its relaxed structure. The values are those of the structure that is given."], "structure_in_r²SCAN": {"shape": "One O lies between the sites, with 1 N at 1.22 Å, 3 O at 2.18 to 2.73 Å and 1 In at 2.57 Å. One N lies 0.77 Å from a 6-fold site of In, with 3 O at 1.22 to 1.31 Å. A 4-fold site of O is empty, 1.32 Å from the O and 2.47 Å from the N. A 4-fold site of O is empty, 1.91 Å from the O and 2.12 Å from the N. The two empty sites are 2.86 Å apart. Those two atoms are 1.22 Å apart. Of the host's other atoms, these have drawn together: In–O from 3.38 to 2.31 Å and O–In from 3.38 to 2.30 Å. Of the host's other atoms, these have drawn apart: Zn–O from 1.98 to 2.80 Å.", "point_group": "C1", "atoms_Å": {"N#1": "0.000 0.000 0.000", "O#2": "-0.926 -0.794 -0.109", "O#3": "0.930 -0.109 0.815", "O#4": "-0.003 1.088 -0.721", "O#5": "-3.264 -0.863 -2.468", "O#6": "1.815 2.007 2.899"}, "largest_force_left_eV/Å": 0.008}, "electrons_in_r²SCAN": {"net_spin_μB": 0, "least_gap_within_one_spin_at_the_k_point_eV": 2.22, "energies_of_other_net_spins_above_it_unrelaxed_eV": {"2 μB": 2.55}}, "top_of_the_host's_phonon_bands_in_r²SCAN": "697 cm⁻¹, from the force constants of a perfect cell of 168 sites. Those lack the long-range field of the longest longitudinal optical waves, which may lie higher, or in a gap. Without that field a gap among the optical bands can also close, and a mode in it then isn't listed.", "local_modes": [{"r²SCAN_wavenumber_cm⁻¹": 1494, "degeneracy": 1, "lies": "114% above the host's phonon bands", "shares_of_its_kinetic_energy": {"N#1": 0.71, "O#2": 0.21, "O#3": 0.08}, "moves_for_a_longest_of_1": {"N#1": "0.85 0.42 0.32", "O#2": "-0.38 -0.33 -0.06", "O#3": "-0.24 0.02 -0.20", "O#4": "-0.06 -0.03 -0.02"}, "changes_of_bonds_with_those_moves": {"N#1–O#2": 1.45, "N#1–O#3": -1.13, "N#1–O#4": -0.18}, "isotopes_in_r²SCAN": [{"change": "¹⁵N in place of ¹⁴N at N#1", "wavenumber_cm⁻¹": 1459, "shift_cm⁻¹": -35.4}, {"change": "¹⁸O in place of ¹⁶O at O#2", "wavenumber_cm⁻¹": 1478, "shift_cm⁻¹": -16.2}], "by_method_cm⁻¹": {"r²SCAN": 1494, "HSE06": 1581, "PBEsol": 1485, "RPBE": 1452}, "methods'_range_as_%_of_their_mean": 8.6}, {"r²SCAN_wavenumber_cm⁻¹": 1274, "degeneracy": 1, "lies": "83% above the host's phonon bands", "shares_of_its_kinetic_energy": {"N#1": 0.58, "O#3": 0.25, "O#2": 0.14}, "moves_for_a_longest_of_1": {"N#1": "-0.18 0.75 -0.64", "O#2": "-0.28 -0.37 0.03", "O#3": "0.41 -0.17 0.43", "O#4": "0.01 -0.11 0.11"}, "changes_of_bonds_with_those_moves": {"N#1–O#2": 0.75, "N#1–O#3": 1.22, "N#1–O#4": -1.13}, "isotopes_in_r²SCAN": [{"change": "¹⁵N in place of ¹⁴N at N#1", "wavenumber_cm⁻¹": 1250, "shift_cm⁻¹": -24.3}], "by_method_cm⁻¹": {"r²SCAN": 1274, "HSE06": 1366, "PBEsol": 1251, "RPBE": 1231}, "methods'_range_as_%_of_their_mean": 10.5}, {"r²SCAN_wavenumber_cm⁻¹": 1027, "degeneracy": 1, "lies": "47% above the host's phonon bands", "motion": "It mainly stretches O#4–N#1.", "shares_of_its_kinetic_energy": {"O#4": 0.43, "O#3": 0.22, "O#2": 0.2, "N#1": 0.15}, "moves_for_a_longest_of_1": {"N#1": "0.00 -0.54 0.32", "O#2": "-0.56 -0.36 -0.13", "O#3": "0.57 0.03 0.42", "O#4": "-0.03 0.81 -0.58"}, "changes_of_bonds_with_those_moves": {"N#1–O#2": 0.35, "N#1–O#3": 0.45, "N#1–O#4": 1.63}, "isotopes_in_r²SCAN": [{"change": "¹⁵N in place of ¹⁴N at N#1", "wavenumber_cm⁻¹": 1021, "shift_cm⁻¹": -5.7}], "by_method_cm⁻¹": {"r²SCAN": 1027, "HSE06": 1104, "PBEsol": 1010, "RPBE": 992}, "methods'_range_as_%_of_their_mean": 10.8}, {"r²SCAN_wavenumber_cm⁻¹": 776, "degeneracy": 1, "lies": "11% above the host's phonon bands", "shares_of_its_kinetic_energy": {"N#1": 0.75, "O#4": 0.1, "O#3": 0.07, "O#2": 0.07}, "moves_for_a_longest_of_1": {"N#1": "0.50 -0.49 -0.71", "O#2": "-0.16 0.14 0.19", "O#3": "-0.16 0.15 0.19", "O#4": "-0.14 0.14 0.28"}, "isotopes_in_r²SCAN": [{"change": "¹⁵N in place of ¹⁴N at N#1", "wavenumber_cm⁻¹": 756, "shift_cm⁻¹": -19.7}]}, {"r²SCAN_wavenumber_cm⁻¹": 730, "degeneracy": 1, "lies": "5% above the host's phonon bands, but so near them that the longest longitudinal optical waves, which the cell lacks, may reach it", "motion": "It's mostly a motion of other atoms, with under a tenth of its kinetic energy on N#1.", "shares_of_its_kinetic_energy": {"O#4": 0.36, "O#3": 0.33, "O#2": 0.18, "N#1": 0.07}, "moves_for_a_longest_of_1": {"N#1": "-0.41 -0.25 -0.03", "O#2": "-0.50 -0.51 -0.03", "O#3": "0.08 0.78 -0.54", "O#4": "0.79 -0.04 0.62"}, "changes_of_bonds_with_those_moves": {"N#1–O#2": 0.23, "N#1–O#4": -0.18}, "isotopes_in_r²SCAN": [{"change": "¹⁵N in place of ¹⁴N at N#1", "wavenumber_cm⁻¹": 728, "shift_cm⁻¹": -1.9}]}], "light_atoms_in_r²SCAN": [{"atom": "N#1", "neighbours_Å": {"O#2": 1.225, "O#3": 1.242, "O#4": 1.305}, "principal_axes": [{"axis": "-0.85 -0.41 -0.33", "force_constant_eV/Å²": 84.0, "own_wavenumber_cm⁻¹": 1277, "quartiles_cm⁻¹": [730, 1490, 1490]}, {"axis": "0.13 -0.78 0.61", "force_constant_eV/Å²": 57.6, "own_wavenumber_cm⁻¹": 1058, "quartiles_cm⁻¹": [630, 1270, 1270]}, {"axis": "-0.51 0.47 0.72", "force_constant_eV/Å²": 24.0, "own_wavenumber_cm⁻¹": 683, "quartiles_cm⁻¹": [780, 780, 780]}]}], "bonds_by_method_Å": {"mean from N#1 to O#2 and O#3": {"r²SCAN": 1.233, "HSE06": 1.223, "PBEsol": 1.238, "RPBE": 1.244}}, "host_crystal": {"primitive_cell_Å": ["6.6346 0.0248 0.0275", "-1.6479 2.8543 0.0000", "1.6985 0.9806 8.6074"], "supercell_matrices": {"84 sites": [[1, 2, -1], [0, -2, -1], [-1, 2, 0]]}}, "run_times": ["r²SCAN relaxation, force constants and local modes, in VASP, in the small cell (83 atoms): 8,753 s on 16 vCPUs (AMD EPYC).", "HSE06 relaxation and displacements, in VASP, in the small cell (83 atoms): 7,502 s on 32 vCPUs (AMD EPYC).", "PBEsol relaxation and displacements, in VASP, in the small cell (83 atoms): 1,180 s on 16 vCPUs (Intel Xeon).", "RPBE relaxation and displacements, in VASP, in the small cell (83 atoms): 1,363 s on 16 vCPUs (Intel Xeon).", "r²SCAN single point at another spin, in VASP, in the small cell (83 atoms): 348 s on 16 vCPUs (Intel Xeon)."]}